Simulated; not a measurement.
{"series": "Adsorption of compounds of P on hydroxylated α-Al₂O₃(0001), with 15.3 bridging OH per nm²", "what_changes": "the ligands", "about": "These values are gathered from the members' own records, and the series may have further members that aren't given here. A pair of members is compared in the methods that have both. The methods disagree on it if two put it in opposite orders, each by more than any stated margin, and it's otherwise too close to tell if one is within that margin. Signs are counted likewise. A percentage is null where the mean size is within the margin. Agreement between methods doesn't show that they're right.", "quantities": [{"quantity": "adsorption energy, in eV", "methods_and_checks": ["Plane-wave PAW DFT, with one adsorbate in a periodic slab's cell. A learned potential proposed the poses, r²SCAN+rVV10 relaxed the best, and the other functionals took its lowest structure, which they relaxed again on metals and left as it was elsewhere, so another form may be lower in them. Each value is for the lowest structure found in which the adsorbate stays whole, counted from the clean slab and the free adsorbate, and is negative for binding. A member that reacted in every start, or in effect in its lowest structure, is missing. Reactions weren't searched for and no barrier was calculated, so a member with no remark on a lower product may be only metastable too. Members can also differ in their cell, as each one's coverage shows, and unlike surfaces in their slab's thickness and in how fully they're ended."], "members": [{"member": "PH3", "note": "0.7 per nm²; no bond to the surface; its class is unchecked against measurements", "r²SCAN+rVV10": -0.32, "rev-vdW-DF2": -0.3, "RPBE-D3": -0.33, "HSE06-D3": -0.38, "ωB97M-V": -0.33}, {"member": "PF3", "note": "0.7 per nm²; hydrogen-bonded; its class is unchecked against measurements", "r²SCAN+rVV10": -0.5, "rev-vdW-DF2": -0.41, "RPBE-D3": -0.42, "HSE06-D3": -0.49, "ωB97M-V": -0.48}, {"member": "PCl3", "note": "0.7 per nm²; hydrogen-bonded; the search also met a lower product of a reaction, at -1.07 eV in r²SCAN+rVV10; its class is unchecked against measurements", "r²SCAN+rVV10": -0.57, "rev-vdW-DF2": -0.55, "RPBE-D3": -0.58, "HSE06-D3": -0.69, "ωB97M-V": -0.59}, {"member": "POCl3", "note": "0.7 per nm²; hydrogen-bonded; its class is unchecked against measurements", "r²SCAN+rVV10": -0.57, "rev-vdW-DF2": -0.49, "RPBE-D3": -0.56, "HSE06-D3": -0.68, "ωB97M-V": -0.61}, {"member": "PF5", "note": "0.7 per nm²; P bonded to the surface's O at 1.78 Å, hydrogen-bonded, with 1 Al–O bond of the slab opened; the search also met a lower product of a reaction, at -1.75 eV in r²SCAN+rVV10; its class is unchecked against measurements", "r²SCAN+rVV10": -1.27, "rev-vdW-DF2": -1.08, "RPBE-D3": -0.96, "HSE06-D3": -1.24, "ωB97M-V": -1.24}, {"member": "PMe3", "note": "0.7 per nm²; no bond to the surface; its class is unchecked against measurements", "r²SCAN+rVV10": -0.63, "rev-vdW-DF2": -0.57, "RPBE-D3": -0.63, "HSE06-D3": -0.73, "ωB97M-V": -0.61}, {"member": "PH2(tBu)", "note": "0.7 per nm²; no bond to the surface; its class is unchecked against measurements", "r²SCAN+rVV10": -0.53, "rev-vdW-DF2": -0.48, "RPBE-D3": -0.54, "HSE06-D3": -0.62, "ωB97M-V": -0.56}, {"member": "P(OMe)3", "note": "0.7 per nm²; hydrogen-bonded; its class is unchecked against measurements", "r²SCAN+rVV10": -0.82, "rev-vdW-DF2": -0.76, "RPBE-D3": -0.82, "HSE06-D3": -0.89, "ωB97M-V": -0.84}, {"member": "PO(OMe)3", "note": "0.7 per nm²; hydrogen-bonded; its class is unchecked against measurements", "r²SCAN+rVV10": -0.84, "rev-vdW-DF2": -0.73, "RPBE-D3": -0.82, "HSE06-D3": -0.9, "ωB97M-V": -0.88}, {"member": "PEt3", "note": "0.7 per nm²; no bond to the surface; its class is unchecked against measurements", "r²SCAN+rVV10": -0.77, "rev-vdW-DF2": -0.7, "RPBE-D3": -0.8, "HSE06-D3": -0.88, "ωB97M-V": -0.81}, {"member": "P(OEt)3", "note": "0.7 per nm²; hydrogen-bonded; its class is unchecked against measurements", "r²SCAN+rVV10": -1.05, "rev-vdW-DF2": -0.92, "RPBE-D3": -1.01, "HSE06-D3": -1.12, "ωB97M-V": -1.09}, {"member": "P(NMe2)3", "note": "0.7 per nm²; no bond to the surface; its class is unchecked against measurements", "r²SCAN+rVV10": -0.86, "rev-vdW-DF2": -0.77, "RPBE-D3": -0.87, "HSE06-D3": -1.03, "ωB97M-V": -0.86}], "agreement": {"margin": 0.05, "all methods": {"on_each_member's_sign": {"agree": 12, "disagree": 0}, "on_each_pair's_order": {"agree": 52, "disagree": 0, "too_close_to_tell": 14}}, "rev-vdW-DF2 against r²SCAN+rVV10": {"on_each_member's_sign": {"agree": 12, "disagree": 0}, "on_each_pair's_order": {"agree": 56, "disagree": 0, "too_close_to_tell": 10}, "mean_difference": 0.0808, "mean_absolute_difference_as_percent_of_the_mean_size": 11.1, "mean_absolute_difference_in_changes_between_members_as_percent_of_their_mean_size": 17.7}, "RPBE-D3 against r²SCAN+rVV10": {"on_each_member's_sign": {"agree": 12, "disagree": 0}, "on_each_pair's_order": {"agree": 55, "disagree": 0, "too_close_to_tell": 11}, "mean_difference": 0.0325, "mean_absolute_difference_as_percent_of_the_mean_size": 6.1, "mean_absolute_difference_in_changes_between_members_as_percent_of_their_mean_size": 25.6}, "HSE06-D3 against r²SCAN+rVV10": {"on_each_member's_sign": {"agree": 12, "disagree": 0}, "on_each_pair's_order": {"agree": 55, "disagree": 0, "too_close_to_tell": 11}, "mean_difference": -0.0767, "mean_absolute_difference_as_percent_of_the_mean_size": 11.5, "mean_absolute_difference_in_changes_between_members_as_percent_of_their_mean_size": 20.5}, "ωB97M-V against r²SCAN+rVV10": {"on_each_member's_sign": {"agree": 12, "disagree": 0}, "on_each_pair's_order": {"agree": 54, "disagree": 0, "too_close_to_tell": 12}, "mean_difference": -0.0142, "mean_absolute_difference_as_percent_of_the_mean_size": 3.6, "mean_absolute_difference_in_changes_between_members_as_percent_of_their_mean_size": 10.0}}}]}